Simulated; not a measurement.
{"material": "F-43m BN(110) on P2/c InTaO₄(110)", "family": "junctions of semiconductors and insulators", "design": {"substrate": "InTaO4", "film": "BN F-43m", "fit": 1}, "method": "One abrupt interface between two stoichiometric slabs in vacuum, at 0 K, with the film strained to the substrate. Indices are on the axes of each space group's standard setting. Each crystal was relaxed beforehand in r²SCAN+rVV10 in VASP. The learned potential PET-MAD ranked its faces and endings, and with D3 chose the arrangement, and but for magnetic metals and some other magnets set the film's thinning and inner displacements and each slab's far face, which DFT holds as they are. r²SCAN+rVV10 in our DFT code (PAW, 480 eV, dipole correction) relaxed up to 6 Å on each side of the interface, and the same atoms of each slab alone, for up to three pairs of endings. The values are those of the pair with the highest work of separation less the cost of its two cuts, which is the potential's less what the bare slabs gain in DFT. Band edges are those of the unstrained bulk crystals in HSE06, plus any spin–orbit shift from r²SCAN in VASP, lined up by the atoms' potentials in each slab's middle, and followed to the interface along any field there.", "check_against_measurements": {"summary": "The valence offsets were compared with published measurements on 103 pairs, whatever face was measured, and the conduction offsets on 40, many of them derived from measured gaps. They were 0.91 and 0.93 eV off (root mean square). Half of the valence offsets were within 0.38 eV, but 19 missed by over 1 eV, and the worst by 3.9 eV. Sorted afterwards, those with a face that is said to be made neutral by a partly filled plane, or with a warning of a field, did no better than predicting no change, and those with a gap of over 6 eV were about 1.2 eV off. The work and the dipole are unchecked. About a fifth of the library was added after this comparison: most of its magnets, ordered alloys and semimetals, every crystal of over 24 atoms, and those with Pr, Nd or a noble gas.", "properties": {"valence offset": {"bar": "missed, with a mean error in a change of 0.92 eV, against a bar of 0.35 and 1.76 for predicting no change", "least_change_taken_as_resolved": "0.95 eV"}, "conduction offset": {"bar": "missed, with a mean error in a change of 0.70 eV, against a bar of 0.35 and 1.42 for predicting no change", "least_change_taken_as_resolved": "0.95 eV"}}}, "known_limit": "Our DFT code often warns that a k-mesh, which is shifted off Γ, lacks the crystal's symmetry. For 107 bulk crystals with that warning, the HSE06 gaps were within 0.1 eV of VASP's. Its effect on the slabs is untested.", "warnings": ["Nothing tests how far the two crystals would react in time, or whether this interface could be grown. Other faces, endings or oxygen contents can give very different values."], "substrate": {"formula": "InTaO4", "space_group": "P2/c", "lattice_lengths_A": [4.837, 5.782, 5.162], "face": "(110)", "cells_in_the_ending": 1, "outer_planes_before_relaxing": "InTaO₂, O₂ at 0.8 Å, O₂ at 2.0 Å, InTaO₂ at 2.7 Å", "on_the_relaxed_bare_face": "each element's outermost atom lies at a depth of 0.0 Å for O, 0.6 Å for In and 0.7 Å for Ta", "hse06_gap_eV": 5.36, "r2scan_rvv10_gap_without_spin_orbit_coupling_eV": 4.31, "spin_orbit_coupling_included": true, "bare_ionisation_energy_eV": 8.13, "bare_electron_affinity_eV": 2.77}, "film": {"formula": "BN", "space_group": "F-43m", "lattice_lengths_A": [3.611, 3.611, 3.611], "face": "(110)", "cells_in_the_ending": 1, "outer_planes_before_relaxing": "BN, BN at 1.3 Å, BN at 2.6 Å", "on_the_relaxed_bare_face": "each element's outermost atom lies at a depth of 0.0 Å for N and 0.2 Å for B", "note": "The lattice lengths are the unstrained crystal's, and the bare levels the strained film's.", "hse06_gap_eV": 5.79, "r2scan_rvv10_gap_without_spin_orbit_coupling_eV": 4.96, "spin_orbit_coupling_included": false, "bare_ionisation_energy_eV": 8.05, "bare_electron_affinity_eV": 2.26}, "fit": "4 cells of BN(110) on 1 of InTaO₄(110), with [1-10] along [001], in 38.9 Å² and 148 atoms; the film is strained by +4.6% and +0.9% in the plane and −0.6% along its normal", "values": {"valence_offset_eV": 1.06, "conduction_offset_eV": 1.5, "work_of_separation_J_per_m2": 1.99, "shortest_distance_across_A": 1.5, "interface_dipole_eV": 0.98, "alignment": "staggered (type II), with the lower conduction edge in InTaO₄ and the higher valence edge in BN"}, "standard_errors": {}, "definitions": {"valence_offset_eV": "The film's valence edge less the substrate's.", "conduction_offset_eV": "The film's conduction edge less the substrate's.", "work_of_separation_J_per_m2": "The energy to part the interface into two relaxed slabs, with the film still strained.", "shortest_distance_across_A": "The shortest distance between an atom of the substrate and one of the film.", "interface_dipole_eV": "How far joining raises the film's levels against the substrate's, from where a common vacuum level puts them."}, "search": ["the learned potential PET-MAD, with D3's dispersion, relaxed 32 placings, and has a work of separation of 1.95 J/m² for this one", "InTaO₄ ends, before relaxing and in one cell of its face, in InTaO₂, O₂ at 0.8 Å, O₂ at 2.0 Å, InTaO₂ at 2.7 Å", "BN ends, before relaxing and in one cell of its face, in BN, BN at 1.3 Å, BN at 2.6 Å"], "other_endings": [], "bonding": "shortest distance across 1.50 Å (B–O, the film's atom first); contacts within 1.17 times their covalent radii and 0.7 Å of both atoms' shortest: B–O 5.1 per nm² at 1.50–1.51 Å, N–Ta 5.1 per nm² at 2.33–2.58 Å, N–In 5.1 per nm² at 2.44–2.45 Å", "structure": {"cell_A": [[5.162, 0.0, 0.0], [-0.112, 7.537, 0.0], [0.0, 0.0, 46.08]], "symbols": "O O Ta In O O O O In Ta O O O O Ta In O O O O In Ta O O O O Ta In O O O O In Ta O O O O Ta In O O O O In Ta O O O O Ta In O O O O In Ta O O B N B N B N B N B N B N B N B N B N B N B N B N B N B N B N B N B N B N B N B N B N B N B N B N B N B N B N B N B N B N B N B N B N B N B N B N B N B N B N B N B N B N B N B N", "substrate_atoms": 60, "positions_from_the_learned_potential_A": [[1.81, 4.59, 6.87], [1.35, 1.1, 6.81], [1.33, 2.86, 7.53], [1.6, 6.63, 7.45], [4.77, 3.23, 7.95], [3.45, 7.23, 8.08], [2.21, 2.6, 9.16], [0.58, 6.27, 9.26], [4.05, 3.44, 9.88], [4.05, 7.19, 9.82], [4.89, 1.38, 10.06], [3.11, 5.31, 10.09], [2.5, 0.03, 10.86], [0.68, 3.96, 10.93], [1.46, 5.68, 11.12], [1.49, 1.87, 11.14], [4.99, 6.63, 11.66], [3.25, 2.86, 11.83], [2.21, 5.55, 12.86], [0.52, 1.78, 13.01], [3.98, 6.56, 13.53], [4.04, 2.77, 13.55], [4.79, 4.49, 13.74], [3.1, 0.88, 13.77], [2.4, 3.12, 14.61], [0.6, 7.04, 14.64], [1.46, 1.23, 14.83], [1.4, 4.98, 14.85], [4.98, 2.21, 15.36], [3.18, 5.99, 15.52], [2.21, 1.11, 16.56], [0.41, 4.89, 16.72], [3.98, 2.12, 17.24], [3.93, 5.87, 17.25], [4.79, 0.06, 17.45], [2.99, 3.98, 17.48], [2.29, 6.22, 18.32], [0.6, 2.61, 18.35], [1.35, 4.33, 18.54], [1.4, 0.54, 18.56], [4.87, 5.31, 19.07], [3.18, 1.55, 19.23], [2.14, 4.23, 20.27], [0.39, 0.47, 20.42], [3.9, 5.21, 20.95], [3.92, 1.42, 20.95], [4.69, 3.14, 21.16], [2.89, 7.05, 21.21], [2.28, 1.78, 22.01], [0.48, 5.7, 22.04], [1.23, 7.43, 22.24], [1.35, 3.66, 22.19], [4.82, 0.83, 22.82], [3.17, 4.48, 23.05], [1.86, 7.33, 23.95], [0.58, 3.77, 24.1], [3.8, 0.46, 24.61], [4.09, 4.21, 24.66], [3.99, 6.09, 25.33], [3.69, 2.48, 25.38], [3.85, 1.63, 39.06], [2.56, 0.97, 39.27], [2.47, 7.48, 38.1], [3.78, 6.57, 38.09], [3.79, 5.59, 36.76], [2.57, 0.89, 36.77], [2.48, 7.48, 35.52], [3.78, 6.54, 35.52], [3.85, 1.83, 34.25], [2.57, 0.89, 34.25], [2.48, 7.48, 32.98], [3.78, 6.54, 32.98], [3.79, 5.6, 31.71], [2.57, 0.89, 31.71], [2.48, 7.48, 30.44], [3.78, 6.54, 30.44], [3.79, 5.6, 29.18], [2.57, 0.88, 29.19], [2.48, 7.48, 27.88], [3.78, 6.57, 27.9], [3.83, 5.59, 26.72], [2.56, 0.92, 26.72], [3.8, 5.4, 39.06], [2.51, 4.74, 39.27], [2.53, 3.71, 38.1], [3.84, 2.8, 38.09], [3.85, 1.82, 36.76], [2.52, 4.65, 36.77], [2.53, 3.71, 35.52], [3.84, 2.77, 35.52], [3.79, 5.6, 34.25], [2.52, 4.66, 34.25], [2.53, 3.71, 32.98], [3.84, 2.77, 32.98], [3.85, 1.83, 31.71], [2.52, 4.66, 31.71], [2.53, 3.71, 30.44], [3.84, 2.77, 30.44], [3.85, 1.83, 29.19], [2.51, 4.66, 29.19], [2.54, 3.72, 27.88], [3.83, 2.8, 27.93], [3.81, 1.83, 26.72], [2.54, 4.7, 26.67], [1.27, 1.63, 39.06], [5.15, 0.97, 39.27], [-0.11, 7.48, 38.1], [1.2, 6.57, 38.09], [1.21, 5.59, 36.76], [-0.01, 0.89, 36.77], [-0.11, 7.48, 35.52], [1.2, 6.54, 35.52], [1.27, 1.83, 34.25], [-0.01, 0.89, 34.25], [-0.11, 7.48, 32.98], [1.2, 6.54, 32.98], [1.21, 5.6, 31.71], [-0.01, 0.89, 31.71], [-0.11, 7.48, 30.44], [1.2, 6.54, 30.44], [1.21, 5.59, 29.2], [-0.0, 0.89, 29.18], [5.04, 7.49, 27.86], [1.2, 6.54, 27.86], [1.24, 5.36, 26.88], [5.12, 0.96, 26.66], [1.22, 5.4, 39.06], [5.09, 4.74, 39.27], [-0.05, 3.71, 38.1], [1.25, 2.8, 38.09], [1.27, 1.82, 36.76], [-0.06, 4.65, 36.77], [-0.05, 3.71, 35.52], [1.26, 2.77, 35.52], [1.21, 5.6, 34.25], [-0.06, 4.66, 34.25], [-0.05, 3.71, 32.98], [1.26, 2.77, 32.98], [1.27, 1.83, 31.71], [-0.06, 4.66, 31.71], [-0.05, 3.71, 30.44], [1.26, 2.77, 30.44], [1.27, 1.82, 29.2], [-0.06, 4.65, 29.2], [-0.05, 3.69, 27.91], [1.26, 2.77, 27.88], [1.26, 1.61, 26.88], [-0.06, 4.66, 26.72]], "relaxed_positions_A": [[1.81, 4.59, 6.87], [1.35, 1.1, 6.81], [1.33, 2.86, 7.53], [1.6, 6.63, 7.45], [4.77, 3.23, 7.95], [3.45, 7.23, 8.08], [2.21, 2.6, 9.16], [0.58, 6.27, 9.26], [4.05, 3.44, 9.88], [4.05, 7.19, 9.82], [4.89, 1.38, 10.06], [3.11, 5.31, 10.09], [2.5, 0.03, 10.86], [0.68, 3.96, 10.93], [1.46, 5.68, 11.12], [1.49, 1.87, 11.14], [4.99, 6.63, 11.66], [3.25, 2.86, 11.83], [2.21, 5.55, 12.86], [0.52, 1.78, 13.01], [3.98, 6.56, 13.53], [4.04, 2.77, 13.55], [4.79, 4.49, 13.74], [3.1, 0.88, 13.77], [2.4, 3.12, 14.61], [0.6, 7.04, 14.64], [1.46, 1.23, 14.83], [1.4, 4.98, 14.85], [4.98, 2.21, 15.36], [3.18, 5.99, 15.52], [2.21, 1.11, 16.56], [0.41, 4.89, 16.72], [3.98, 2.12, 17.24], [3.93, 5.87, 17.25], [4.79, 0.06, 17.45], [2.99, 3.98, 17.48], [2.29, 6.22, 18.32], [0.6, 2.61, 18.35], [1.35, 4.33, 18.54], [1.4, 0.54, 18.56], [4.87, 5.31, 19.07], [3.18, 1.55, 19.23], [2.12, 4.23, 20.27], [0.39, 0.46, 20.41], [3.89, 5.2, 20.97], [3.92, 1.41, 20.96], [4.7, 3.12, 21.16], [2.88, 7.05, 21.19], [2.28, 1.77, 22.02], [0.49, 5.69, 22.04], [1.22, 7.42, 22.26], [1.35, 3.65, 22.21], [4.81, 0.82, 22.82], [3.18, 4.49, 23.05], [1.88, 7.31, 23.95], [0.58, 3.75, 24.11], [3.81, 0.47, 24.65], [4.09, 4.22, 24.67], [4.01, 6.09, 25.32], [3.68, 2.5, 25.39], [3.85, 1.64, 39.07], [2.56, 0.98, 39.27], [2.47, 7.48, 38.11], [3.78, 6.58, 38.09], [3.79, 5.6, 36.76], [2.57, 0.89, 36.77], [2.47, 7.49, 35.52], [3.78, 6.55, 35.52], [3.85, 1.84, 34.25], [2.57, 0.89, 34.25], [2.47, 7.49, 32.98], [3.78, 6.55, 32.98], [3.79, 5.6, 31.71], [2.57, 0.89, 31.71], [2.47, 7.49, 30.45], [3.78, 6.55, 30.45], [3.8, 5.61, 29.18], [2.57, 0.88, 29.19], [2.47, 7.47, 27.88], [3.78, 6.58, 27.9], [3.83, 5.59, 26.72], [2.56, 0.93, 26.71], [3.8, 5.41, 39.07], [2.51, 4.75, 39.27], [2.53, 3.71, 38.11], [3.83, 2.81, 38.09], [3.85, 1.83, 36.76], [2.52, 4.66, 36.77], [2.53, 3.72, 35.52], [3.84, 2.78, 35.52], [3.79, 5.6, 34.25], [2.52, 4.66, 34.25], [2.53, 3.72, 32.98], [3.84, 2.78, 32.98], [3.85, 1.84, 31.71], [2.52, 4.66, 31.71], [2.53, 3.72, 30.45], [3.84, 2.78, 30.45], [3.85, 1.83, 29.19], [2.53, 4.66, 29.18], [2.54, 3.72, 27.88], [3.83, 2.8, 27.93], [3.81, 1.84, 26.74], [2.54, 4.72, 26.67], [1.27, 1.64, 39.07], [5.14, 0.98, 39.27], [-0.11, 7.48, 38.11], [1.2, 6.58, 38.09], [1.21, 5.6, 36.76], [-0.01, 0.89, 36.77], [-0.11, 7.49, 35.52], [1.2, 6.55, 35.52], [1.27, 1.84, 34.25], [-0.01, 0.89, 34.25], [-0.11, 7.49, 32.98], [1.2, 6.55, 32.98], [1.21, 5.6, 31.71], [-0.01, 0.89, 31.71], [-0.11, 7.49, 30.45], [1.2, 6.55, 30.45], [1.22, 5.59, 29.2], [-0.01, 0.88, 29.18], [5.04, 7.49, 27.86], [1.19, 6.55, 27.86], [1.24, 5.38, 26.88], [5.12, 0.97, 26.65], [1.21, 5.41, 39.07], [5.09, 4.75, 39.27], [-0.05, 3.71, 38.11], [1.25, 2.81, 38.09], [1.27, 1.83, 36.76], [-0.06, 4.66, 36.77], [-0.05, 3.72, 35.52], [1.25, 2.78, 35.52], [1.21, 5.6, 34.25], [-0.06, 4.66, 34.25], [-0.05, 3.72, 32.98], [1.25, 2.78, 32.98], [1.27, 1.84, 31.71], [-0.06, 4.66, 31.71], [-0.05, 3.72, 30.45], [1.25, 2.78, 30.45], [1.27, 1.81, 29.2], [-0.06, 4.65, 29.19], [-0.05, 3.69, 27.9], [1.26, 2.77, 27.88], [1.26, 1.62, 26.87], [-0.06, 4.67, 26.73]], "largest_force_eV_per_A": 0.216}, "run_times": ["structure search with the learned potential PET-MAD and D3 (148 atoms): 454 s on 16 vCPUs (AMD EPYC).", "r²SCAN+rVV10 potentials and edges of a bulk crystal in our DFT code, 2 runs (2 to 12 atoms): 5 s each on 16 vCPUs (AMD EPYC).", "HSE06 band edges of a bulk crystal in our DFT code, 2 runs (2 to 12 atoms): 6 to 8 s each on 16 vCPUs (AMD EPYC).", "r²SCAN+rVV10 relaxation of a slab in our DFT code, 3 runs (60 to 148 atoms): 49 to 304 s each on 16 vCPUs (AMD EPYC, Intel Xeon).", "r²SCAN+rVV10 single point of a slab in our DFT code, 3 runs (60 to 148 atoms): 26 to 94 s each on 16 vCPUs (AMD EPYC)."]}